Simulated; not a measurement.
{"material": "Pm-3m YPd₃(110) on P2₁3 ZrOS(110)", "family": "metals on semiconductors and insulators", "design": {"substrate": "ZrOS", "film": "YPd3", "fit": 1}, "method": "One abrupt interface between two stoichiometric slabs in vacuum, at 0 K, with the film strained to the substrate. Indices are on the axes of each space group's standard setting. Each crystal was relaxed beforehand in r²SCAN+rVV10 in VASP. The learned potential PET-MAD ranked its faces and endings, and with D3 chose the arrangement, and but for magnetic metals and some other magnets set the film's thinning and inner displacements and each slab's far face, which DFT holds as they are. r²SCAN+rVV10 in our DFT code (PAW, 480 eV, dipole correction) relaxed up to 6 Å on each side of the interface, and the same atoms of each slab alone, for up to three pairs of endings. The values are those of the pair with the highest work of separation less the cost of its two cuts, which is the potential's less what the bare slabs gain in DFT. Band edges are those of the unstrained bulk crystals in HSE06, plus any spin–orbit shift from r²SCAN in VASP, lined up by the atoms' potentials in each slab's middle, and followed to the interface along any field there.", "check_against_measurements": {"summary": "The barriers were compared with published measurements on 249 pairs, whatever face was measured and with a pair's two barriers related by its measured gap, and were 0.45 eV off for electrons and 0.53 for holes (root mean square), with the largest misses on wide gaps. Their differences between two substrates under one metal beat predicting none, though for electrons only narrowly without the gaps of over 5 eV, but those between two metals on one substrate didn't: they were 0.44 eV off against 0.38, though 70% of those measured at 0.2 eV or more had the right sign. The works were compared with those of 62 pairs, mostly from liquid drops on ceramics or glass and then raised by 28% (the median by which the solid metals' calculated surface energies exceed their liquids' measured surface tensions), and were 0.76 J/m² too high on average, most of all on nitrides, SiC and diamond, and their differences were worse than predicting none (1.04 against 0.54 J/m²). The dipole is unchecked. Where two metals' barriers were calculated to differ by 0.65 eV or more, the measured difference was typically a third of that, so a ranking of metals is the calculation's, and may not hold in real contacts. The 25 electron barriers that were calculated at 0.6 eV or less, with 1.5 eV or more for holes, were 0.5 eV too low on average. About a fifth of the library was added after this comparison: most of its magnets, ordered alloys and semimetals, every crystal of over 24 atoms, and those with Pr, Nd or a noble gas. Eleven electron barriers with those metals, seven of them Cr's, were then 0.77 eV off, or 0.43 without Cr on BN, which was 2.2 eV too low. Three more were stopped unfinished.", "properties": {"electron barrier": {"bar": "missed, with an error in a change of substrate of 0.63 eV, against a bar of 0.40 and 1.31 for predicting no change", "least_change_taken_as_resolved": "0.65 eV"}, "hole barrier": {"bar": "missed, with an error in a change of substrate of 0.80 eV, against a bar of 0.40 and 1.71 for predicting no change", "least_change_taken_as_resolved": "0.8 eV"}}, "failed": {"a barrier's change between two metals on one substrate": "an error of 0.44 eV, against a bar of 0.40 and 0.38 for predicting no change", "work of separation": "an error in a change of 1.04 J/m², against a bar of 0.45 and 0.54 for predicting no change"}}, "known_limit": "Against measurements of liquid metals on crystals with a gap, this method's works of separation did worse than predicting no change. They are those of ideal, clean faces, and can be many times the measured ones, above all on diamond, SiC and nitrides.", "warnings": ["Nothing tests how far the two crystals would react in time, or whether this interface could be grown. Other faces, endings or oxygen contents can give very different values."], "substrate": {"formula": "ZrOS", "space_group": "P2_13", "lattice_lengths_A": [5.708, 5.708, 5.708], "face": "(110)", "cells_in_the_ending": 1, "outer_planes_before_relaxing": "S, ZrOS at 0.7 Å, ZrO at 1.3 Å, ZrO at 2.0 Å", "on_the_relaxed_bare_face": "each element's outermost atom lies at a depth of 0.0 Å for S, 0.8 Å for O and 1.0 Å for Zr", "hse06_gap_eV": 3.48, "r2scan_rvv10_gap_without_spin_orbit_coupling_eV": 2.82, "spin_orbit_coupling_included": true, "bare_ionisation_energy_eV": 7.02, "bare_electron_affinity_eV": 3.54}, "film": {"formula": "YPd3", "space_group": "Pm-3m", "lattice_lengths_A": [4.083, 4.083, 4.083], "face": "(110)", "cells_in_the_ending": 1, "outer_planes_before_relaxing": "Pd₂, YPd at 1.4 Å, Pd₂ at 2.9 Å", "on_the_relaxed_bare_face": "each element's outermost atom lies at a depth of 0.0 Å for Pd and 1.3 Å for Y", "note": "The lattice lengths are the unstrained crystal's, and the bare levels the strained film's.", "bare_work_function_eV": 4.45}, "fit": "2 cells of YPd₃(110) on 1 of ZrOS(110), with [1-10] along [001], in 46.1 Å² and 92 atoms; the film is strained by −1.1% and −1.1% in the plane and +1.2% along its normal", "values": {"electron_barrier_eV": 1.0, "hole_barrier_eV": 2.48, "work_of_separation_J_per_m2": 1.82, "shortest_distance_across_A": 2.35, "interface_dipole_eV": -0.08}, "standard_errors": {}, "definitions": {"electron_barrier_eV": "The substrate's conduction edge less the Fermi level.", "hole_barrier_eV": "The Fermi level less the substrate's valence edge.", "work_of_separation_J_per_m2": "The energy to part the interface into two relaxed slabs, with the film still strained.", "shortest_distance_across_A": "The shortest distance between an atom of the substrate and one of the film.", "interface_dipole_eV": "How far joining raises the film's levels against the substrate's, from where a common vacuum level puts them."}, "search": ["the learned potential PET-MAD, with D3's dispersion, relaxed 32 placings of 3 pairs of endings, and has a work of separation of 2.00 J/m² for this one", "ZrOS ends, before relaxing and in one cell of its face, in S, ZrOS at 0.7 Å, ZrO at 1.3 Å, ZrO at 2.0 Å", "YPd₃ ends, before relaxing and in one cell of its face, in Pd₂, YPd at 1.4 Å, Pd₂ at 2.9 Å"], "other_endings": ["in the same DFT with YPd₃ ending in YPd, Pd₂ at 1.4 Å, YPd at 2.9 Å, which ranks 0.09 J/m² behind: electron barrier 0.84 eV, hole barrier 2.64 eV, dipole −1.10 eV and work of separation 1.74 J/m², with a bare work function of 3.27 eV for YPd₃ and Y–O nearest across (its joined cell's furthest atom, of Pd, moved 0.25 Å)", "in the same DFT with YPd₃ ending in Pd, YPd at 1.4 Å, Pd₂ at 2.9 Å (the cut goes through a plane of Pd₂, and leaves it partly filled, with Pd), which ranks 0.12 J/m² behind: electron barrier 0.85 eV, hole barrier 2.63 eV, dipole −0.30 eV and work of separation 1.77 J/m², with a bare work function of 4.09 eV for YPd₃ and Y–O nearest across (its joined cell's furthest atom, of Pd, moved 1.71 Å; less sure, for a rearranged joined cell and a rearranged bare slab)"], "bonding": "shortest distance across 2.35 Å (Pd–S, the film's atom first); contacts within 1.17 times their covalent radii and 0.7 Å of both atoms' shortest: Pd–S 8.7 per nm² at 2.35–2.59 Å, Pd–Zr 4.3 per nm² at 2.60–2.77 Å, Y–S 2.2 per nm² at 2.86 Å", "structure": {"cell_A": [[5.708, 0.0, 0.0], [0.0, 8.072, 0.0], [0.0, 0.0, 44.8]], "symbols": "S Zr O S Zr O O Zr Zr O S S S Zr O S Zr O O Zr Zr O S S S Zr O S Zr O O Zr Zr O S S S Zr O S Zr O O Zr Zr O S S S Zr O S Zr O O Zr Zr O S S Y Pd Pd Pd Y Pd Pd Pd Y Pd Pd Pd Y Pd Pd Pd Y Pd Pd Pd Y Pd Pd Pd Y Pd Pd Pd Y Pd Pd Pd", "substrate_atoms": 60, "positions_from_the_learned_potential_A": [[5.12, 6.31, 6.89], [4.73, 0.52, 7.91], [2.35, 5.16, 7.66], [0.27, 2.59, 7.38], [3.85, 4.04, 8.22], [3.21, 1.99, 8.2], [0.64, 8.05, 8.93], [1.07, 5.97, 8.93], [1.82, 1.51, 9.63], [5.17, 4.8, 9.6], [3.31, 7.42, 9.69], [2.39, 4.02, 10.33], [5.21, 2.03, 10.94], [4.7, 4.63, 11.64], [2.31, 1.27, 11.65], [0.48, 6.72, 11.65], [3.88, 0.0, 12.22], [3.39, 6.05, 12.41], [0.54, 4.04, 12.9], [1.02, 2.02, 13.09], [1.83, 5.48, 13.66], [5.17, 0.76, 13.66], [3.33, 3.37, 13.66], [2.38, 0.0, 14.33], [5.24, 6.05, 15.01], [4.69, 0.57, 15.68], [2.31, 5.29, 15.68], [0.47, 2.69, 15.68], [3.88, 4.04, 16.25], [3.39, 2.02, 16.45], [0.54, 0.0, 16.94], [1.02, 6.05, 17.13], [1.83, 1.45, 17.7], [5.17, 4.8, 17.7], [3.33, 7.4, 17.7], [2.38, 4.04, 18.37], [5.24, 2.02, 19.05], [4.69, 4.61, 19.72], [2.31, 1.25, 19.72], [0.47, 6.72, 19.72], [3.88, 0.0, 20.29], [3.39, 6.05, 20.48], [0.54, 4.04, 20.97], [1.04, 2.04, 21.12], [1.84, 5.48, 21.73], [5.17, 0.79, 21.71], [3.33, 3.37, 21.76], [2.35, 8.07, 22.48], [5.17, 6.09, 23.02], [4.66, 0.58, 23.66], [2.28, 5.27, 23.81], [0.47, 2.7, 23.72], [3.9, 4.07, 24.35], [3.46, 1.99, 24.58], [0.28, 0.02, 25.12], [0.9, 6.06, 25.14], [1.75, 1.45, 25.58], [5.13, 4.87, 25.69], [3.0, 7.43, 26.21], [2.35, 3.91, 26.55], [5.66, 4.51, 37.91], [2.8, 4.5, 37.85], [1.36, 6.52, 36.56], [4.24, 6.52, 36.57], [2.8, 4.5, 35.04], [5.66, 4.5, 35.09], [4.23, 6.52, 33.6], [1.37, 6.52, 33.6], [5.66, 4.5, 32.14], [2.8, 4.49, 32.16], [1.38, 6.55, 30.72], [4.22, 6.54, 30.72], [2.8, 4.51, 29.26], [5.66, 4.53, 29.31], [4.37, 6.42, 27.86], [1.35, 6.53, 27.88], [5.66, 0.47, 37.91], [2.8, 0.47, 37.85], [1.36, 2.48, 36.56], [4.24, 2.49, 36.57], [2.8, 0.47, 35.04], [5.66, 0.47, 35.09], [4.23, 2.48, 33.6], [1.37, 2.48, 33.6], [5.65, 0.47, 32.13], [2.81, 0.47, 32.14], [1.39, 2.46, 30.72], [4.23, 2.47, 30.67], [2.81, 0.46, 29.13], [5.61, 0.46, 29.22], [4.11, 2.54, 27.76], [1.09, 2.43, 27.94]], "relaxed_positions_A": [[5.12, 6.31, 6.89], [4.73, 0.52, 7.91], [2.35, 5.16, 7.66], [0.27, 2.59, 7.38], [3.85, 4.04, 8.22], [3.21, 1.99, 8.2], [0.64, 8.05, 8.93], [1.07, 5.97, 8.93], [1.82, 1.51, 9.63], [5.17, 4.8, 9.6], [3.31, 7.42, 9.69], [2.39, 4.02, 10.33], [5.21, 2.03, 10.94], [4.7, 4.63, 11.64], [2.31, 1.27, 11.65], [0.48, 6.72, 11.65], [3.88, 0.0, 12.22], [3.39, 6.05, 12.41], [0.54, 4.04, 12.9], [1.02, 2.02, 13.09], [1.83, 5.48, 13.66], [5.17, 0.76, 13.66], [3.33, 3.37, 13.66], [2.38, 0.0, 14.33], [5.24, 6.05, 15.01], [4.69, 0.57, 15.68], [2.31, 5.29, 15.68], [0.47, 2.69, 15.68], [3.88, 4.04, 16.25], [3.39, 2.02, 16.45], [0.54, 0.0, 16.94], [1.02, 6.05, 17.13], [1.83, 1.45, 17.7], [5.17, 4.8, 17.7], [3.33, 7.4, 17.7], [2.38, 4.04, 18.37], [5.24, 2.02, 19.05], [4.69, 4.61, 19.72], [2.31, 1.25, 19.72], [0.47, 6.72, 19.72], [3.88, 0.0, 20.29], [3.39, 6.05, 20.48], [0.54, 4.04, 20.97], [1.03, 2.03, 21.15], [1.84, 5.47, 21.76], [5.16, 0.78, 21.72], [3.33, 3.37, 21.74], [2.36, 8.07, 22.44], [5.2, 6.08, 23.02], [4.68, 0.57, 23.71], [2.3, 5.27, 23.79], [0.49, 2.68, 23.73], [3.93, 4.06, 24.38], [3.47, 2.0, 24.56], [0.36, 0.01, 25.1], [0.94, 6.04, 25.17], [1.8, 1.44, 25.65], [5.18, 4.85, 25.68], [3.11, 7.43, 26.11], [2.38, 3.96, 26.52], [5.68, 4.54, 37.89], [2.82, 4.53, 37.83], [1.38, 6.55, 36.54], [4.27, 6.55, 36.55], [2.82, 4.53, 35.02], [5.68, 4.53, 35.08], [4.25, 6.55, 33.58], [1.4, 6.55, 33.58], [5.67, 4.54, 32.15], [2.82, 4.53, 32.14], [1.39, 6.57, 30.69], [4.25, 6.57, 30.7], [2.83, 4.54, 29.28], [5.67, 4.58, 29.27], [4.38, 6.52, 27.86], [1.4, 6.56, 27.85], [5.68, 0.5, 37.89], [2.82, 0.5, 37.83], [1.38, 2.52, 36.54], [4.27, 2.52, 36.55], [2.82, 0.5, 35.02], [5.68, 0.5, 35.08], [4.25, 2.52, 33.58], [1.4, 2.52, 33.58], [5.68, 0.5, 32.14], [2.83, 0.5, 32.12], [1.41, 2.5, 30.7], [4.27, 2.51, 30.64], [2.84, 0.49, 29.21], [5.65, 0.48, 29.19], [4.11, 2.53, 27.75], [1.11, 2.48, 27.93]], "largest_force_eV_per_A": 0.044}, "run_times": ["structure search with the learned potential PET-MAD and D3 (92 atoms): 332 s on 16 vCPUs (AMD EPYC).", "r²SCAN+rVV10 potentials and edges of a bulk crystal in our DFT code (12 atoms): 5 s on 16 vCPUs (AMD EPYC).", "HSE06 band edges of a bulk crystal in our DFT code (12 atoms): 12 s on 16 vCPUs (AMD EPYC).", "r²SCAN+rVV10 relaxation of a slab in our DFT code, 7 runs (32 to 92 atoms): 31 to 453 s each on 16 vCPUs (AMD EPYC, Intel Xeon).", "r²SCAN+rVV10 single point of a slab in our DFT code, 7 runs (32 to 92 atoms): 17 to 350 s each on 16 vCPUs (AMD EPYC, Intel Xeon)."]}